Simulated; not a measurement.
{"film": "amorphous InGaZnO₄", "defect": "an oxygen vacancy", "series": "Oxygen vacancies in amorphous InGaZnO₄, from site to site", "method": "Plane-wave PAW DFT in our DFT code, at the one k-point (¼, ¼, ¼) and at the film's own fixed lattice. r²SCAN found the structures, with the middle of a smooth cutoff at 330 eV in the searches and then at 540 eV. HSE06, DD-PBE0 and HISS are single points at those structures, at 510 eV. DD-PBE0 has 1/ε∞ = 0.276 of exact exchange, by the film's calculated ε∞, and HISS is a double range-separated hybrid. An even number of electrons was relaxed without spin, and then tested for a lower magnetic state in r²SCAN, but in the hybrids only at saddles with a narrow gap. \"HSE06, relaxed\" is no single point, but has each structure converged again in HSE06. At each charge DFT relaxed starting structures about the site, and for a full shell that stayed there a learned potential proposed more. The lowest form at the site was taken, which needn't be the lowest in the cell. Where hops were searched, it then settled, step by step, into any lower minimum that it reaches with its electrons kept, either over less than 0.2 eV or, if that minimum is no hop away, by a way no higher than its lowest hop. Values are for the settled form unless they say otherwise. A vacancy lies at that O site of the perfect film which is left over when all O are matched to those by the least movement, so it can move while trapped electrons stay on some of the same metals. An ionised one often settles at another site, and its main level then includes that move. Annealing, which wasn't done, would let an ionised one find lower sites and the glass close up further about it, and so raise its levels. A hop moves an O or H by over 1.5 Å to another site, or changes what an H is bonded to. It keeps any trapped electrons at every minimum and saddle on its way, and in r²SCAN has a barrier back of at least 0.15 eV. Its barrier is r²SCAN's highest saddle over the start, with no zero-point energy or correction for images. Where it has several, those within 0.1 eV of that one were tested too, and some lower ones, as where its prefactor is large. Its rate adds the waiting time over any of them that lengthens the wait by a quarter or more in some method. An untested one may still be the slowest. A rate is along that one way, and counts no time in any minimum but the start. A hop's end may fall further. A single hop may be undone, so these aren't the activation energies of diffusion. Climbing-image nudged elastic bands (NEBs) ran towards the likeliest neighbouring minima. A saddle was sought at each hump, and any that converged was relaxed down both sides, until saddles, or NEBs with no hump, joined the two ends, or a few rounds had run. The lowest hops found are given, with each sort of end in turn. Rates are from harmonic transition-state theory with quantum modes and no thermal expansion, times Skodje and Truhlar's tunnelling factor for a parabolic barrier. A prefactor is one saddle's rate divided by exp(−barrier/kT), so it includes the zero-point energy, which the barrier leaves out. Every method's rate has r²SCAN's prefactor, in which any other mode within 15 cm⁻¹ of zero counts as 15. The modes are the whole cell's, at the lower cutoff. Structures and charges are r²SCAN's. In, Ga and Zn count as bonded to O within 2.65, 2.35 and 2.5 Å, and to H within 2.45, 2.2 and 2.25. A bond to O is broken or made if it passes that by 0.15 Å on both sides. Coordinates are in Å from the O, the vacant site, the H or the middle of two H.", "film's_making": "The film is modelled by 8 cubic, periodic and stoichiometric cells of 168 atoms, with no surface and no hydrogen of their own. A learned potential cooled each from a melt, at 10 K/ps from 1,900 to 700 K, at no pressure. r²SCAN relaxed the cells to zero pressure, though a cube keeps a shear stress of about 1 GPa, and aged them: it put a vacancy (neutral, and +2) or a proton at each O, or a hydride beside each metal atom, relaxed, undid that and relaxed again, and kept any form that was over 0.04 eV lower with no O–O or metal–metal bond. A wider search can still find lower ones. A sputtered or ALD film isn't made so, and its structure may differ.", "known_errors": "At 34 sites r²SCAN's search was repeated with twice the effort and another seed. Of their 50 lowest barriers, 37 stayed within 0.05 eV. The rest moved by a median of 24%, and three several-fold, mostly as the defect began in another form. At the full cutoff and with opposite finite differences, 12 hops' r²SCAN prefactors moved by 0.08 of a decade (root mean square; 20%), but the harmonic approximation itself wasn't tested. Converged again in cells eight times as large, in r²SCAN at the lower cutoff, 61 barriers moved by 0.10 eV (root mean square; 12% of their mean), and most where the defect rearranges the film widely. Nine more had saddles whose filled level lay over r²SCAN's conduction edge or within 0.3 eV of it, and at least four of those ionised. Even with their electrons kept at the defect, the nine fell by 25% on average (17% in HSE06 at those structures), and two by over 75%. At the same structures, 31 r²SCAN barriers differed in VASP by 0.05 eV (root mean square; 6%). Against the RPA at the same structures, 36 barriers of defects with H were on average 12% lower in r²SCAN, and 7 to 8% in HSE06 and DD-PBE0, while HISS's scattered by 12%. For 24 of bare vacancies, the root mean square difference was 5% in HSE06 and DD-PBE0, 10% in r²SCAN and 14% in HISS. ", "lab_check": "We found no measured barrier or rate that is known to be this defect's, so these values are unchecked. Models of films' anneals and transistors' drift that were built on like calculations have missed their tests against measurements.", "cell": {"atoms": "In24 Ga24 Zn24 O96", "side_Å": 12.93, "film's_density_g/cm³": 5.84}, "site": "cell 1, site 94 (In3), an O that was chosen at random, apart from its cell's others", "charges": [{"charge": "+2", "start": {"vacant_O_site_in_the_perfect_film": {"its_metals_(and_how_many_O_each_has)": "In at 2.05 Å (5 O), In at 2.06 Å (5 O), In at 2.12 Å (5 O)", "Bader_charge_e": -1.28, "electron's_potential_energy_over_the_mean_at_O_eV": 0.17}}, "search": "13 relaxations at neighbouring places, 23 NEBs and 24 saddles, after pooling with another search in this cell", "hops": [{"hop": "the vacancy moves", "saddles_on_the_way": 1, "film's_change": {"furthest_move": "O by 1.63 Å", "move_over_0.5_Å": "1 O and 1 In", "bonds_broken": "2 In–O", "bonds_made": "2 In–O"}, "saddle": {"its_unstable_mode_moves_most": "O", "moving_O's_metals": "Ga at 1.84 Å (4 O), In at 2.12 Å (5 O)", "atoms_within_3.5_Å_of_the_moving_O_xyz": "O 0.00 0.00 0.00; Ga -0.68 1.66 0.40; In 0.43 -0.31 -2.05; O -0.50 1.67 -2.10; O 0.90 -2.44 1.32; O -0.38 1.87 2.27; In 2.04 -0.89 1.98; O -2.52 1.57 0.34; In -2.95 -0.40 0.50; O 0.42 3.13 0.00; O 2.02 -1.64 -1.81; O 2.64 1.08 1.54; In 2.44 2.16 -0.26; Ga -0.79 -2.85 1.67", "imaginary_wavenumber_cm⁻¹": 116}, "end": {"metals_about_the_emptied_site": "In2Ga"}, "end_over_the_start_eV": {"r²SCAN": -0.14, "HSE06": -0.16, "DD-PBE0": -0.19, "HISS": -0.25, "HSE06, relaxed": -0.17}, "barrier_eV": {"r²SCAN": 0.36, "HSE06": 0.4, "DD-PBE0": 0.4, "HISS": 0.43, "HSE06, relaxed": 0.39}, "barrier's_range_across_methods": {"eV": 0.06, "percent_of_their_mean": 16}, "zero-point_change_eV": -0.01, "rates": {"100 °C": {"prefactor_THz": 12.0, "log10_of_the_rate_per_second": {"r²SCAN": 8.1, "HSE06": 7.6, "DD-PBE0": 7.6, "HISS": 7.3, "HSE06, relaxed": 7.7}, "range_in_decades": 0.9}, "250 °C": {"prefactor_THz": 12.0, "log10_of_the_rate_per_second": {"r²SCAN": 9.6, "HSE06": 9.2, "DD-PBE0": 9.2, "HISS": 8.9, "HSE06, relaxed": 9.3}, "range_in_decades": 0.6}, "400 °C": {"prefactor_THz": 12.0, "log10_of_the_rate_per_second": {"r²SCAN": 10.3, "HSE06": 10.1, "DD-PBE0": 10.1, "HISS": 9.9, "HSE06, relaxed": 10.1}, "range_in_decades": 0.5}}}, {"hop": "the vacancy moves", "saddles_on_the_way": 1, "film's_change": {"furthest_move": "O by 1.86 Å", "move_over_0.5_Å": "2 O, 1 Zn and 1 In", "bonds_broken": "2 In–O and 1 Zn–O", "bonds_made": "1 In–O, 1 Ga–O and 1 Zn–O"}, "saddle": {"its_unstable_mode_moves_most": "O", "moving_O's_metals": "In at 1.98 Å (5 O), In at 2.00 Å (5 O)", "atoms_within_3.5_Å_of_the_moving_O_xyz": "O 0.00 0.00 0.00; In -1.66 0.71 -0.83; In 2.00 0.01 0.08; O 1.53 -0.97 2.04; O 2.01 2.08 -0.43; O -2.70 0.81 1.07; O -2.09 -1.05 -1.93; O -0.45 1.53 -2.63; O -1.08 -1.41 2.52; In -0.88 -2.68 -1.44; O 2.33 -0.19 -2.16; In 0.51 3.01 0.94; Zn 0.41 -2.64 1.88; In 0.16 0.01 3.29; Zn 0.50 -0.03 -3.36; O 0.69 1.98 2.76", "imaginary_wavenumber_cm⁻¹": 169}, "end": {"metals_about_the_emptied_site": "In2Zn"}, "end_over_the_start_eV": {"r²SCAN": -0.75, "HSE06": -0.75, "DD-PBE0": -0.76, "HISS": -0.74, "HSE06, relaxed": -0.76}, "barrier_eV": {"r²SCAN": 0.46, "HSE06": 0.45, "DD-PBE0": 0.44, "HISS": 0.43, "HSE06, relaxed": 0.44}, "barrier's_range_across_methods": {"eV": 0.02, "percent_of_their_mean": 6}, "zero-point_change_eV": 0.0, "rates": {"100 °C": {"prefactor_THz": 11.0, "log10_of_the_rate_per_second": {"r²SCAN": 6.8, "HSE06": 7.0, "DD-PBE0": 7.0, "HISS": 7.2, "HSE06, relaxed": 7.0}, "range_in_decades": 0.3}, "250 °C": {"prefactor_THz": 12.0, "log10_of_the_rate_per_second": {"r²SCAN": 8.6, "HSE06": 8.8, "DD-PBE0": 8.8, "HISS": 8.9, "HSE06, relaxed": 8.8}, "range_in_decades": 0.2}, "400 °C": {"prefactor_THz": 12.0, "log10_of_the_rate_per_second": {"r²SCAN": 9.6, "HSE06": 9.7, "DD-PBE0": 9.8, "HISS": 9.8, "HSE06, relaxed": 9.8}, "range_in_decades": 0.2}}}, {"hop": "the vacancy moves", "saddles_on_the_way": 1, "at_the_highest": "a rearrangement on the way", "film's_change": {"furthest_move": "O by 1.57 Å", "move_over_0.5_Å": "5 O, 1 Zn and 2 In", "bonds_broken": "4 In–O and 3 Zn–O", "bonds_made": "4 In–O and 3 Zn–O"}, "saddle": {"its_unstable_mode_moves_most": "O", "moving_O's_metals": "Zn at 2.03 Å (4 O), In at 2.05 Å (5 O), In at 2.06 Å (5 O), In at 2.63 Å (6 O)", "atoms_within_3.5_Å_of_the_moving_O_xyz": "O 0.00 0.00 0.00; Zn -0.10 1.02 -1.75; In 0.89 -1.82 0.29; In -0.61 1.48 1.30; O -0.70 2.45 -0.62; In -2.34 -1.07 -0.55; O -0.94 -2.60 -0.24; O -1.43 -0.21 -2.44; O 1.38 -1.82 -1.93; O -0.29 0.32 3.08; O 2.55 0.45 1.74; In 3.02 1.43 0.01; O 1.36 1.06 -3.04", "imaginary_wavenumber_cm⁻¹": 111}, "end": {"metals_about_the_emptied_site": "In2GaZn"}, "end_over_the_start_eV": {"r²SCAN": 0.09, "HSE06": 0.01, "DD-PBE0": -0.01, "HISS": -0.07, "HSE06, relaxed": 0.01}, "barrier_eV": {"r²SCAN": 0.62, "HSE06": 0.61, "DD-PBE0": 0.62, "HISS": 0.63, "HSE06, relaxed": 0.61}, "barrier's_range_across_methods": {"eV": 0.02, "percent_of_their_mean": 3}, "zero-point_change_eV": -0.01, "rates": {"100 °C": {"prefactor_THz": 11.0, "log10_of_the_rate_per_second": {"r²SCAN": 4.7, "HSE06": 4.8, "DD-PBE0": 4.7, "HISS": 4.6, "HSE06, relaxed": 4.8}, "range_in_decades": 0.2}, "250 °C": {"prefactor_THz": 12.0, "log10_of_the_rate_per_second": {"r²SCAN": 7.1, "HSE06": 7.2, "DD-PBE0": 7.1, "HISS": 7.0, "HSE06, relaxed": 7.2}, "range_in_decades": 0.2}, "400 °C": {"prefactor_THz": 12.0, "log10_of_the_rate_per_second": {"r²SCAN": 8.5, "HSE06": 8.5, "DD-PBE0": 8.5, "HISS": 8.4, "HSE06, relaxed": 8.5}, "range_in_decades": 0.1}}}]}, {"charge": "0", "start": {"vacant_O_site_in_the_perfect_film": {"its_metals_(and_how_many_O_each_has)": "In at 2.05 Å (5 O), In at 2.06 Å (5 O), In at 2.12 Å (5 O)", "Bader_charge_e": -1.28, "electron's_potential_energy_over_the_mean_at_O_eV": 0.17}, "trapped_electrons": {"of_the_highest_filled_level": "In with 4 O has 18% (and gains 0.65 e), In with 5 O has 10% (and gains 0.31 e)", "closest_of_those_metals": "In–In at 3.11 Å, against 3.56 in the perfect film"}}, "search": "14 relaxations at neighbouring places, 17 NEBs and 19 saddles", "ionising": "It can give electrons to the conduction band. In r²SCAN the lowest such way found has its top 0.12 eV over the start. That is only an upper bound, and has no rate, since the band lies well over its true edge at this k-point. That way is lower than any hop that was found at this charge, so in r²SCAN it would probably ionise first.", "hops": [{"hop": "the vacancy moves", "saddles_on_the_way": 2, "film's_change": {"furthest_move": "O by 3.61 Å", "move_over_0.5_Å": "1 O and 1 In", "bonds_broken": "3 In–O and 1 Ga–O", "bonds_made": "3 In–O and 1 Zn–O"}, "saddle": {"its_unstable_mode_moves_most": "O", "moving_O's_metals": "In at 1.98 Å (5 O), In at 2.03 Å (5 O), Zn at 2.40 Å (5 O), In at 2.56 Å (5 O)", "atoms_within_3.5_Å_of_the_moving_O_xyz": "O 0.00 0.00 0.00; In -1.28 1.33 0.71; In 0.33 -1.97 -0.40; O 1.18 -0.70 -1.93; Zn -0.37 0.58 -2.31; In 2.35 0.74 -0.69; O -1.27 2.01 -1.32; O -1.12 0.14 2.52; O 0.02 2.55 1.68; O -1.45 -2.60 -1.20; O -0.15 -2.90 1.51", "imaginary_wavenumber_cm⁻¹": 143}, "end": {"trapped_electrons": {"of_the_highest_filled_level": "In with 4 O has 19% (and gains 0.63 e), Ga with 3 O has 18% (and gains 0.53 e)", "closest_of_those_metals": "In–Ga at 2.74 Å, against 3.30 in the perfect film"}, "metals_about_the_emptied_site": "In2Ga"}, "end_over_the_start_eV": {"r²SCAN": 0.14, "HSE06": 0.08, "DD-PBE0": 0.03, "HISS": -0.13, "HSE06, relaxed": 0.06}, "barrier_eV": {"r²SCAN": 2.24, "HSE06": 2.19, "DD-PBE0": 2.17, "HISS": 2.09, "HSE06, relaxed": 2.19}, "barrier's_range_across_methods": {"eV": 0.16, "percent_of_their_mean": 7}, "zero-point_change_eV": 0.04, "rates": {"100 °C": {"prefactor_THz": 1.4, "log10_of_the_rate_per_second": {"r²SCAN": -18.2, "HSE06": -17.5, "DD-PBE0": -17.2, "HISS": -16.1, "HSE06, relaxed": -17.5}, "range_in_decades": 2.1}, "250 °C": {"prefactor_THz": 1.8, "log10_of_the_rate_per_second": {"r²SCAN": -9.4, "HSE06": -8.9, "DD-PBE0": -8.6, "HISS": -7.9, "HSE06, relaxed": -8.9}, "range_in_decades": 1.5}, "400 °C": {"prefactor_THz": 2.1, "log10_of_the_rate_per_second": {"r²SCAN": -4.5, "HSE06": -4.1, "DD-PBE0": -3.9, "HISS": -3.3, "HSE06, relaxed": -4.1}, "range_in_decades": 1.2}}}]}], "note_on_the_runs": "A run of rough relaxations has up to four, with the time of all and the steps of the longest.", "run_times": ["rough r²SCAN relaxations of a search, in our DFT code, 8 runs (167 atoms): 101 to 550 s each on 4 vCPUs (AMD EPYC).", "rough r²SCAN bands, with their saddles and descents, in our DFT code, 34 runs (167 atoms): 12 to 63 s each on one H200.", "rough r²SCAN bands, with their saddles and descents, in our DFT code, 6 runs (167 atoms): 77 to 376 s each on 8 vCPUs (AMD EPYC).", "a rough r²SCAN saddle and its descents, in our DFT code (167 atoms): 264 s on 4 vCPUs (AMD EPYC).", "r²SCAN saddle search and single point, in our DFT code, 4 runs (167 atoms): 184 to 216 s each on 8 vCPUs (AMD EPYC).", "single points in HSE06, DD-PBE0, HISS, with the search for lower states, in our DFT code, 2 runs (167 atoms): 38 s each on one H100.", "HSE06 saddle search and single point, in our DFT code (167 atoms): 30 s on one H100.", "r²SCAN relaxation and single point, in our DFT code, 5 runs (167 atoms): 148 to 276 s each on 8 vCPUs (AMD EPYC, AMD EPYC 9755).", "HSE06 relaxation and single point, in our DFT code (167 atoms): 22 s on one H100.", "the whole cell's rough r²SCAN force constants, by finite differences, in our DFT code, 5 runs (167 atoms): 162 to 213 s each on one H200.", "the whole cell's rough r²SCAN force constants, by finite differences, in our DFT code (167 atoms): 173 s on one H100.", "single points in HSE06, DD-PBE0, HISS, with the search for lower states, in our DFT code, 6 runs (167 atoms): 37 to 59 s each on one H200.", "HSE06 saddle search and single point, in our DFT code, 3 runs (167 atoms): 26 to 33 s each on one H200.", "HSE06 relaxation and single point, in our DFT code, 3 runs (167 atoms): 21 to 22 s each on one H200."]}